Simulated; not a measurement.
{"formula": "Sr3AgBiO6", "space_group": "R-3c", "property": "Bader charges", "method": {"name": "r²SCAN, with Bader's analysis of the density", "program": "our DFT code", "known_error": "In our tests on over 100 crystals, our DFT code's and VASP's mean charges of an element differed by 0.01 e in the median, and by about 0.3 e at most, in perchlorates, where our DFT code's match a calculation with all the electrons."}, "notes": ["A Bader charge is not an oxidation state: in a salt it's usually smaller, and in an alloy it also counts how the atoms share the space.", "Our own script averages the atoms' charges, and gives any maximum of the density on a bond between two like atoms of a non-metal or metalloid to those atoms.", "The values leave out spin–orbit coupling.", "The remaining notes are on the crystal's structure and ground state.", "r²SCAN puts Cu's and Ag's filled d levels too high, so such a compound's gap is typically 0.8 to 1.5 eV too narrow, and can close."], "values": {"mean_charges_e": {"Ag": 0.52, "Sr": 1.61, "Bi": 2.49, "O": -1.31}, "mean_basin_volumes_Å3": {"Ag": 20.1, "Sr": 16.9, "Bi": 11.9, "O": 14.7}}, "structure": {"cell": {"a": 9.912, "c": 12.046}, "sites": [["Ag", "6a", 0, 0, 0.25], ["Sr", "18e", 0.3471, 0, 0.25], ["Bi", "6b", 0, 0, 0], ["O", "36f", 0.0297, 0.1893, 0.4013]], "relaxed_in": "r²SCAN", "starting_structure": "a guess, made by putting other elements into another crystal's structure, and relaxing or resizing it with learned potentials"}, "ground_state": {"method": "r²SCAN", "program": "our DFT code", "energy_above_hull_meV_per_atom": 3, "magnetic_order": "none"}, "run_times": {"this_property": ["Our DFT code, r²SCAN single point with Bader charges (22 atoms, 108 k-points): 23 s on 4 vCPUs (AMD EPYC)."]}}